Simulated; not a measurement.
{"formula": "La4ZrSn3", "space_group": "I4/mcm", "property": "Bader charges", "method": {"name": "r²SCAN, with Bader's analysis of the density", "program": "our DFT code", "known_error": "In our tests on over 100 crystals, our DFT code's and VASP's mean charges of an element differed by 0.01 e in the median, and by about 0.3 e at most, in perchlorates, where our DFT code's match a calculation with all the electrons."}, "notes": ["Sites are numbered by element in the order of the structure's list, and are given only where an element's atoms differ by 0.05 e or more.", "A Bader charge is not an oxidation state: in a salt it's usually smaller, and in an alloy it also counts how the atoms share the space.", "Our own script averages the atoms' charges, and gives any maximum of the density on a bond between two like atoms of a non-metal or metalloid to those atoms.", "Electrons between the atoms, as in an electride, count as an atom's unless the density has a maximum there.", "The values leave out spin–orbit coupling.", "The remaining notes are on the crystal's structure and ground state.", "r²SCAN can give a metal moments that are too large, or that the real one lacks, and can choose the wrong order."], "structure": {"cell": {"a": 12.465, "c": 6.228}, "sites": [["La", "16k", 0.09, 0.2257, 0], ["Zr", "4b", 0, 0.5, 0.25], ["Sn", "4a", 0, 0, 0.25], ["Sn", "8h", 0.1485, 0.6485, 0]], "relaxed_in": "r²SCAN", "starting_structure": "a guess, made by putting other elements into another crystal's structure, and relaxing or resizing it with learned potentials"}, "values": {"mean_charges_e": {"La": 1.15, "Zr": 0.74, "Sn": -1.78}, "charges_of_unlike_sites_e": {"Sn1": -1.46, "Sn2": -1.94}, "mean_basin_volumes_Å3": {"La": 26.1, "Zr": 22.5, "Sn": 38.4}}, "ground_state": {"method": "r²SCAN", "program": "our DFT code", "energy_above_hull_meV_per_atom": 4, "magnetic_order": "ferromagnetic"}, "run_times": {"this_property": ["Our DFT code, r²SCAN single point with Bader charges (16 atoms, 192 k-points, spin-polarised): 7.2 min on 16 vCPUs (AMD EPYC)."]}}